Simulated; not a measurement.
{"formula": "Hf2V2Rh", "space_group": "I4/mmm", "property": "magnetic ground state among collinear orders", "method": {"name": "r²SCAN", "program": "dft", "known_error": "On metals of V to Ni other than oxides and halides in our tests, it told rightly whether a magnet has a net moment or is an antiferromagnet in 82 of 96, made strong magnets' net moments 14% too large on average, and gave moments to 13 of 22 that have no magnetic order. Its competing phases and elements may have used any of our builds. Put on one zero, their energies agreed within 0.13 meV per atom in nine of ten, but about one magnetic run in fifty ended in another state."}, "notes": ["The moments are spins alone, and a site's is that within a sphere whose radius is about 0.4 of its atom's shortest bond.", "The values with spin–orbit coupling rest on a further run, with no atom moved and the spins started along c. All the others leave it out.", "Plain r²SCAN's moments in the antiferromagnetic metals that we tested were about right where the measured ones are large, but 1 to 2 μB too high where those are about 2 μB or less. Plain r²SCAN also gives moments, small or large, to many metals that have no magnetic order."], "caution": "Some of these results are doubtful; see the notes after them.", "structure": {"cell": {"a": 3.236, "c": 16.034}, "sites": [["Hf", "4e", 0, 0, 0.3981], ["V", "4e", 0, 0, 0.2088], ["Rh", "2a", 0, 0, 0]], "relaxed_in": "r²SCAN", "starting_structure": "a guess, made by putting other elements into a known structure and scaling its cell"}, "values": {"magnetic_order": "antiferromagnetic", "kind_of_order_is_decided_in_this_method": true, "net_moment_μB_per_formula_unit": 0.0, "site_moments_μB": {"V": [1.35, -1.35]}, "with_spin_orbit": {"sizes_of_spin_moments_μB": {"V": 1.36}}, "without_it_on_the_same_k_points": {"sizes_of_spin_moments_μB": {"V": 1.36}}, "list_of_orders": [{"order": "spins opposed in half of the V–V pairs at 2.60 Å and all at 6.71 Å (1.0 μB on V)", "energy_meV_per_magnetic_atom": -31}, {"order": "spins opposed in half of the V–V pairs at 2.60 Å and none at 6.71 Å (1.0 μB on V)", "energy_meV_per_magnetic_atom": -31}, {"order": "the ground state's order (spins opposed in 3/4 of the V–V pairs at 2.60 Å and all at 6.71 Å)", "energy_meV_per_magnetic_atom": -29}, {"order": "spins opposed in 3/4 of the V–V pairs at 2.60 Å and none at 6.71 Å", "energy_meV_per_magnetic_atom": -24}, {"order": "parallel spins (0.6 μB on V)", "energy_meV_per_magnetic_atom": 0}, {"order": "spins opposed in all of the V–V pairs at 2.60 Å and all at 6.71 Å (0.6 μB on V)", "energy_meV_per_magnetic_atom": 13.6}]}, "ground_state": {"method": "r²SCAN", "program": "dft", "energy_above_hull_meV_per_atom": 37}, "notes_on_the_results": {"notes": ["By their coarse meshes of k-points, the list's energies can be several meV off.", "Spins are opposed in 3/4 of the V–V pairs at 2.64 Å and in half at 3.24 Å.", "This is the lowest state found from 12 collinear starts. The list's distances and energies, per V, are from rougher runs with fewer k-points, on the structure relaxed from parallel spins. With the two compared states relaxed and with the full k-points, this state lies 44 meV per V below parallel spins. The order that is lowest in the list ends 1.3 meV per V above this one. The list leaves out further states, from −1.3 up.", "In its magnetic order, a distortion strains the crystal by up to 0.4% and shifts atoms by up to 0.01 Å, which is averaged out in the structure that is given."]}}